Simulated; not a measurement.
{"formula": "Fr2AgScF6", "space_group": "Fm-3m", "property": "electric field gradients and quadrupole couplings", "method": {"name": "r²SCAN", "program": "dft", "known_error": "In our tests on 74 crystals, 83 quadrupole couplings of various elements lay typically 10% from the measured ones, and within 25% four times in five, though small ones can be far off."}, "notes": ["The gradients are for atoms at rest. Vzz is the tensor's principal value of largest size.", "The values leave out spin–orbit coupling.", "The remaining notes are on the crystal's structure and ground state.", "Nearly all the compounds of Fr from which the hull is built are copies of like elements' compounds, so a missing competing phase is likelier than usual.", "r²SCAN puts Cu's and Ag's filled d levels too high, so such a compound's gap is typically 1 to 2 eV too narrow, and can close."], "structure": {"cell": {"a": 9.065}, "sites": [["Fr", "8c", 0.25, 0.25, 0.25], ["Ag", "4a", 0, 0, 0], ["Sc", "4b", 0.5, 0.5, 0.5], ["F", "24e", 0.2761, 0, 0]], "relaxed_in": "r²SCAN", "starting_structure": "a guess, made by putting other elements into another crystal's structure, with its cell estimated from like compounds, by learned potentials and a fit to DFT's volumes"}, "values": {"sites": {"Fr": {"Vzz_1e21_V_per_m2": 0.0}, "Ag": {"Vzz_1e21_V_per_m2": 0.0}, "Sc": {"Vzz_1e21_V_per_m2": 0.0}, "F": {"Vzz_1e21_V_per_m2": 4.53, "asymmetry": 0.0, "Vzz_axis": "along ⟨100⟩ (towards a neighbouring Sc)"}}}, "ground_state": {"method": "r²SCAN", "program": "dft", "energy_above_hull_meV_per_atom": 0, "magnetic_order": "none"}, "notes_on_the_results": {"notes": ["Among the atoms of F, Vzz lies along 3 different directions.", "By Löwdin's projections, F's p orbital along the axis of Vzz holds 1.86 electrons, and the two across it 1.93 each on average. These counts move charge from anions to cations, so they compare only between sites with like neighbours, and to about 0.03 electron. In our tests an imbalance of under 0.2 electron followed the gradient poorly."]}, "run_times": {"this_property": ["r²SCAN single point with electric field gradients (10 atoms, 6×6×6 k-mesh): 11 s on 4 vCPUs (Intel Xeon).", "r²SCAN single point (10 atoms, 6×6×6 k-mesh): 6 s on 4 vCPUs (Intel Xeon).", "Together these used 68 vCPU-seconds."]}}